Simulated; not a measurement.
{"property": "binding of a point defect to a dislocation", "host": "Ir", "host_structure": "fcc", "dislocation": "1/2⟨110⟩ edge dislocation", "burgers_vector": "1/2⟨110⟩, 2.71 Å long", "line": "⟨112⟩", "glide_plane": "{111}", "defect": "Co in place of Ir", "series": ["Substitutes for Ir, and its vacancy, at the 1/2⟨110⟩ edge dislocation in Ir, by defect", "Co in place of Ir at the dislocations of Ir, by dislocation", "Substitutional Co at the 1/2⟨110⟩ edge dislocation in fcc elements, by host"], "definition": "The defect's energy in the perfect crystal less that at its best place found at the core, each over the same cell without it, so that a positive value means attraction. The defect is defined by the atoms added and removed, and may take any shape.", "cell": "A periodic cell of 744 atoms, 9.4 Å long along the line, has two straight dislocations of opposite sign. Each lies 24 Å from the nearest other, and the cell was strained to cancel its mean normal stresses across the line, which leaves shear stresses of up to 1.7 GPa. Like dislocations repeat every 42 Å on a glide plane, which makes a split or spread core narrower than a lone one. One dislocation takes the defect.", "method": "Plane-wave PAW DFT in our DFT code, at 0 K, with no vibrations or spin–orbit coupling. Every run has a cutoff of 330 eV (the middle of its fade, and below the program's default for many elements), with our DFT code's larger frozen core for Ir, and Gaussian smearing of 0.25 eV. PBEsol relaxed the structures, at its own lattice. The values in r²SCAN and RPBE are single points on those, scaled to each one's own volume. Each supercell's energy follows our DFT code's search for lower electronic states, magnetic ones included. The reference is a perfect supercell of 288 atoms with the same length along the line. Forces are under 0.02 eV/Å, with the atoms over 11 Å across the line from the defect held, on a 1×1×2 k-mesh that is shifted by a quarter step. Half-shifted meshes of 1×2×6 and 3×3×7 in the two cells, run from the same moments with no new search, change PBEsol's binding by -0.02 eV, which is added to each method's value. They also decide between places within 0.08 eV.", "search": "At the core the learned potential PET-OMat made 47 relaxations, from unlike sites and from random leaps. DFT relaxed 6 structures: the lowest of those and some sites picked for their strain or bonding. The perfect crystal was searched likewise, with 1 in DFT.", "known_errors": "This kind of calculation narrowly missed its check against measurements. r²SCAN gave 9 of 13 bindings within a factor of 1.5 (median error 18%), while H in Al, N in Fe, O in Ta and Ag in Al were 36 to 70% too weak. Differences between like cases had 13 of 16 signs right, but a median error of 53%, where 50% was allowed. That covers only the hosts Al, Fe, Ni, Cu, Ag, Ta and W. In a test with embedded-atom potentials, this cell bound a vacancy 16% more strongly in Al and 26% more strongly in Cu than a cell over twice as wide. In 5 DFT repeats, a line at least half as long again changed the binding by 0.015 eV (3%) on average. In 11 random cases, a search twice as wide and from another seed changed none by over 0.03 eV (3%). On nine bindings in Al, Cu, Mo and W, eight of them in smaller cells, r²SCAN in VASP differed by 0.012 eV (2%) on average, and by at most 0.035 eV (9%). On 27 in Al, Nb and Ta it differed by 0.029 eV (4%) on average, and most for Fe, whose moments differed too: by 0.12 eV (14%) in Ta, and by 0.23 eV in Nb, where our DFT code found no binding. In 58 tests of r²SCAN, PBEsol and RPBE on small cells, these settings gave forces within 0.5% of those at 600 eV with the default cores.", "binding_energy_eV": {"PBEsol": 0.49, "r²SCAN": 0.41, "RPBE": 0.4}, "agreement": "All find attraction. They span 0.09 eV, or 21% of their mean size.", "by_place": {"about": "PBEsol's binding at each unlike place that it relaxed, on the relaxations' mesh, plus the finer meshes' change of the best place's binding. So the other rows can be 0.1 eV off.", "columns": ["x from the core's middle (Å)", "y", "the clean site's volume (% over the crystal's)", "nearest atoms", "binding (eV)"], "rows": [[2.4, -1.0, -1.9, "11 Ir at 2.50–2.78 Å", 0.49], [3.6, -1.0, -2.1, "11 Ir at 2.50–2.73 Å", 0.48], [-4.0, -1.0, -2.1, "11 Ir at 2.50–2.73 Å", 0.47], [3.7, -3.2, -3.4, "12 Ir at 2.57–2.71 Å", 0.32], [-3.1, 1.3, 8.3, "12 Ir at 2.57–3.04 Å", 0.01], [18.2, -0.3, 0.0, "12 Ir at 2.67–2.70 Å", 0.0, "between the dislocations"]]}, "structures_in_PBEsol": {"about": "Of the main states. Atoms are given in Å from the guest, with z along the line, and at the core y normal to {111}. The crystal's nearest neighbours are 2.71 Å apart. A Löwdin charge depends on its basis, and suits only a comparison of the two places.", "clean_core": {"atoms_unlike_the_crystal's_by_common_neighbour_analysis_in_4.69_ang_of_line": {"hcp": 8, "other": 9}}, "at_the_core": {"ang_from_the_core's_middle": 2.6, "side": "the extra half-plane's (compressed)", "clean_site's_Voronoi_volume_percent_over_the_crystal's": -1.9, "nearest_atoms": "11 Ir at 2.50–2.78 Å", "ang_off_its_site": 0.06, "host_atoms_that_moved_over_0.3_bonds": 0, "Lowdin_charge_e": 0.34, "moment_added_to_the_cell_muB": 0.9, "guest's_Hirshfeld_moment_muB": 0.8, "atoms": ["Co 0.00 0.00 0.00", "Ir 2.50 0.11 0.07", "Ir -2.51 0.09 -0.05", "Ir -1.25 0.09 2.26", "Ir 0.38 2.28 1.17", "Ir -1.25 -2.15 -0.72", "Ir 1.26 0.05 -2.28", "Ir 1.32 -2.14 -0.70", "Ir -1.27 0.07 -2.38", "Ir 0.03 -2.16 1.62", "Ir 1.29 0.04 2.39", "Ir -1.10 2.31 -1.08", "Ir 1.87 2.37 -1.22", "Ir -2.56 2.34 1.27", "Ir -2.55 -2.16 1.61", "Ir 0.03 -2.17 -3.06", "Ir 2.64 -2.10 1.65"]}, "in_the_perfect_crystal": {"nearest_atoms": "12 Ir at 2.68–2.69 Å", "ang_off_its_site": 0.0, "host_atoms_that_moved_over_0.3_bonds": 0, "Lowdin_charge_e": 0.37, "moment_added_to_the_cell_muB": 1.2, "guest's_Hirshfeld_moment_muB": 1.06, "atoms": ["Co 0.00 0.00 0.00", "Ir 2.68 0.00 0.00", "Ir -2.68 0.00 0.00", "Ir 1.34 -2.19 -0.78", "Ir 0.00 -2.19 1.55", "Ir 1.34 0.00 2.33", "Ir -1.34 0.00 -2.33", "Ir 0.00 2.19 -1.55", "Ir -1.34 2.19 0.78", "Ir -1.34 0.00 2.33", "Ir -1.34 -2.19 -0.78", "Ir 1.34 0.00 -2.33", "Ir 1.34 2.19 0.78", "Ir -2.70 -2.21 1.56", "Ir 2.70 -2.21 1.56", "Ir 2.70 2.21 -1.56", "Ir -2.70 2.21 -1.56", "Ir 0.00 2.21 3.12", "Ir 0.00 -2.20 -3.12"]}}, "run_times": ["PBEsol relaxation of the host alone in the dipole's cell, with a search for lower electronic states, in our DFT code (744 atoms): 332 s on one H200.", "a search of a defect's sites and shapes, with the learned potential PET-OMat, 2 runs (288 to 744 atoms): 47 to 90 s each on 16 vCPUs (AMD EPYC, Intel Xeon).", "PBEsol relaxation of the defect in the dipole's cell, with a search for lower electronic states, in our DFT code, 6 runs (744 atoms): 268 to 367 s each on one H100.", "PBEsol single point of the host alone in the dipole's cell, on a finer mesh, in our DFT code (744 atoms): 140 s on one H100.", "PBEsol single point of the defect in the dipole's cell, on a finer mesh, in our DFT code (744 atoms): 324 s on one H200.", "PBEsol single point of the defect in the dipole's cell, on a finer mesh, in our DFT code, 2 runs (744 atoms): 375 to 392 s each on one H100.", "r²SCAN single point of the defect in the dipole's cell, with a search for lower electronic states, in our DFT code (744 atoms): 356 s on one H100.", "r²SCAN single point of the host alone in the dipole's cell, with a search for lower electronic states, in our DFT code (744 atoms): 437 s on one H100.", "RPBE single point of the defect in the dipole's cell, with a search for lower electronic states, in our DFT code (744 atoms): 233 s on one H200.", "RPBE single point of the host alone in the dipole's cell, with a search for lower electronic states, in our DFT code (744 atoms): 259 s on one H100.", "PBEsol relaxation of the host alone in the perfect supercell, with a search for lower electronic states, in our DFT code (288 atoms): 1,248 s on 16 vCPUs (AMD EPYC).", "PBEsol relaxation of the defect in the perfect supercell, with a search for lower electronic states, in our DFT code (288 atoms): 1,683 s on 16 vCPUs (AMD EPYC).", "PBEsol single point of the host alone in the perfect supercell, on a finer mesh, in our DFT code (288 atoms): 49 s on one H200.", "PBEsol single point of the defect in the perfect supercell, on a finer mesh, in our DFT code (288 atoms): 102 s on one H200.", "r²SCAN single point of the defect in the perfect supercell, with a search for lower electronic states, in our DFT code (288 atoms): 1,316 s on 16 vCPUs (AMD EPYC).", "r²SCAN single point of the host alone in the perfect supercell, with a search for lower electronic states, in our DFT code (288 atoms): 2,017 s on 16 vCPUs (AMD EPYC).", "RPBE single point of the defect in the perfect supercell, with a search for lower electronic states, in our DFT code (288 atoms): 899 s on 16 vCPUs (AMD EPYC).", "RPBE single point of the host alone in the perfect supercell, with a search for lower electronic states, in our DFT code (288 atoms): 1,355 s on 16 vCPUs (AMD EPYC)."]}